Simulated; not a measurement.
{"formula": "FrTl(SO4)2", "space_group": "R-3", "property": "Bader charges", "method": {"name": "r²SCAN, with Bader's analysis of the density", "program": "our DFT code", "known_error": "In our tests on over 100 crystals, our DFT code's and VASP's mean charges of an element differed by 0.01 e in the median, and by about 0.3 e at most, in perchlorates, where our DFT code's match a calculation with all the electrons."}, "notes": ["Sites are numbered by element in the order of the structure's list, and are given only where an element's atoms differ by 0.05 e or more.", "A Bader charge is not an oxidation state: in a salt it's usually smaller, and in an alloy it also counts how the atoms share the space.", "Our own script averages the atoms' charges, and gives any maximum of the density on a bond between two like atoms of a non-metal or metalloid to those atoms.", "The values leave out spin–orbit coupling.", "The remaining notes are on the crystal's structure and ground state.", "Nearly all the compounds of Fr from which the hull is built are copies of like elements' compounds, so a missing competing phase is likelier than usual.", "The gap in r²SCAN is typically 20 to 30% too narrow, by our tests."], "values": {"mean_charges_e": {"Fr": 0.95, "Tl": 1.88, "S": 4.06, "O": -1.37}, "charges_of_unlike_sites_e": {"O1": -1.43, "O2": -1.35}, "mean_basin_volumes_Å3": {"Fr": 41.2, "Tl": 15.2, "S": 3.6, "O": 16.3}}, "structure": {"cell": {"a": 5.034, "c": 27.426}, "sites": [["Fr", "3a", 0, 0, 0], ["Tl", "3b", 0, 0, 0.5], ["S", "6c", 0, 0, 0.2334], ["O", "6c", 0, 0, 0.2864], ["O", "18f", 0.0051, 0.2819, 0.2151]], "relaxed_in": "r²SCAN", "starting_structure": "a guess, made by putting other elements into another crystal's structure, with its cell estimated from like compounds, by learned potentials and a fit to DFT's volumes"}, "ground_state": {"method": "r²SCAN", "program": "our DFT code", "energy_above_hull_meV_per_atom": 0, "magnetic_order": "none"}, "notes_on_the_results": {"notes": ["The basins leave out 3% of the cell, where the density is under 0.001 electrons per bohr³."]}, "run_times": {"this_property": ["Our DFT code, r²SCAN single point with Bader charges (12 atoms, 242 k-points): 45 s on 4 vCPUs (Intel Xeon)."]}}